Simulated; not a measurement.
{"reaction": "IrF6 + Si2H6 → Ir(SiH3)F5 + SiH3F", "what": "Silylation in the gas: F on Ir changes places with SiH3 on the Si of Si2H6.", "about": "One reaction of two uncharged molecules in the gas. The first is a precursor for atomic layer or chemical vapour deposition, a fragment of one or the product of its earlier exchanges, and the other a co-reactant, etchant, by-product or radical that it may meet. Such reactions run where doses overlap, and are only analogues of those on a surface. The reaction was listed by rule, so the same pair may react faster in another way, and its molecules may never have been made. Each is taken as a monomer, though some, such as BH3 and many of Al's, dimerise. Formulas show which atoms are joined, and no multiple bonds.", "method": {"program": "PySCF 2.15.1, in Gaussian basis sets with density fitting. Elements beyond Kr have scalar-relativistic core potentials, and lighter ones no relativity.", "search": "The learned potential OrbMol-v2 searched each molecule's shapes, conformers and spins. It sought the path from random guesses with the bonds half made, and by drawing the free molecules together, and followed each saddle down on both sides. Isomers of one complex are taken to interconvert freely.", "structures": "The lowest few forms of each molecule and the lowest path's saddles were relaxed in ωB97X-D3(BJ), in def2-TZVP with def2-SVP on C and H. So were that path's intermediates, and the reactants' complex and the deepest one where the potential binds them by over 34 kJ/mol, in one whole spin. That functional also gave the harmonic vibrations (by finite differences), the dipoles, the Mayer bond orders and the Hirshfeld charges, whose free atoms are spherical, spin-restricted Hartree–Fock ones."}, "no_result": "No minimum was found in which Ir(SiH3)F5 stays as it's written. In ωB97X-D3(BJ) the lowest of its 6 starts relaxed to a form in which a new F–Si bond has formed and a ligand has left the Ir. So no path was sought.", "run_times": ["search over shapes, conformers and spins, with the learned potential OrbMol-v2, 4 runs (5 to 10 atoms): 13 to 50 s each on 4 vCPUs (Intel Xeon).", "ωB97X-D3(BJ) relaxations and vibrations, and single points in four functionals, in PySCF (7 atoms): 3,245 s on 16 vCPUs (AMD EPYC).", "ωB97X-D3(BJ) relaxations and vibrations, and single points in four functionals, in PySCF, 2 runs (5 to 8 atoms): 30 to 60 s each on 4 vCPUs (AMD EPYC).", "ωB97X-D3(BJ) relaxations and vibrations, and single points in four functionals, in PySCF (10 atoms): 7,617 s on 8 vCPUs (AMD EPYC)."]}